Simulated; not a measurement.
{"series": "Single impacts of Ar on chlorinated monoclinic HfO₂(-111), with 2.3 terminal Cl and 6.9 bridging Cl per nm², along the normal, aimed at a point 0.1 Å from the highest Hf atom", "what_changes": "the impact's energy", "about": "These values are gathered from the members' own records, and the series may have further members that aren't given here. A pair of members is compared in the methods that have both. The methods disagree on it if two put it in opposite orders, each by more than any stated margin, and it's otherwise too close to tell if one is within that margin. Signs are counted likewise. A percentage is null where the mean size is within the margin. Agreement between methods doesn't show that they're right.", "quantities": [{"quantity": "the share of its energy that the projectile takes away, in %", "methods_and_checks": ["Each value is from one trajectory of a neutral atom into a slab at rest, by Born–Oppenheimer dynamics in VASP in the functional that is named. It hasn't been checked against measurements. The periodic cells are small, which can change what leaves and the damage. Such cells were tested against much larger ones with Ar, on a learned potential. Where either cell lost an atom off its top, both lost as many in about 70%. The counts of broken bonds differed by 28% of their mean. Bonds are judged by distance."], "members": [{"member": "15 eV", "note": "In r²SCAN: The Ar is reflected, and keeps 5.09 eV (33.9% of its energy). Nothing else leaves within 233 fs. No bond is left broken or new.", "r²SCAN": 33.9, "PBEsol": 36.0, "RPBE": 35.3}, {"member": "25 eV", "note": "In r²SCAN: The Ar is reflected, and keeps 9.22 eV (36.9% of its energy). Nothing else leaves within 546 fs. No bond is left broken or new. Its own record lists a doubt.", "r²SCAN": 36.9}, {"member": "50 eV", "note": "In r²SCAN: The Ar is reflected, and keeps 20.12 eV (40.2% of its energy). Nothing else leaves within 473 fs. No bond is left broken or new.", "r²SCAN": 40.2}]}, {"quantity": "the projectile's greatest depth beneath the host's highest atom, in Å", "methods_and_checks": ["Each value is from one trajectory of a neutral atom into a slab at rest, by Born–Oppenheimer dynamics in VASP in the functional that is named. It hasn't been checked against measurements."], "members": [{"member": "15 eV", "r²SCAN": -1.74, "PBEsol": -1.69, "RPBE": -1.76}, {"member": "25 eV", "note": "Its own record lists a doubt.", "r²SCAN": -1.54}, {"member": "50 eV", "r²SCAN": -1.3}]}, {"quantity": "the greatest kinetic energy of any of the slab's atoms, in eV", "methods_and_checks": ["Each value is from one trajectory of a neutral atom into a slab at rest, by Born–Oppenheimer dynamics in VASP in the functional that is named. It hasn't been checked against measurements."], "members": [{"member": "15 eV", "r²SCAN": 3.12, "PBEsol": 3.57, "RPBE": 2.98}, {"member": "25 eV", "note": "Its own record lists a doubt.", "r²SCAN": 7.78}, {"member": "50 eV", "r²SCAN": 21.4}]}, {"quantity": "the potential energy at the step with the greatest force on the projectile, in eV", "methods_and_checks": ["Single points in VASP on structures from one r²SCAN trajectory for each member, counted from the slab at rest and the projectile far away. All the methods share those structures, and what an impact leaves is partly chance, so their agreement doesn't make a jump between members a trend. No such energy has been checked against a measurement."], "members": [{"member": "15 eV", "r²SCAN": 10.37, "r²SCAN+rVV10": 10.15, "PBEsol": 9.62, "RPBE": 11.25}, {"member": "25 eV", "note": "Its own record lists a doubt.", "r²SCAN": 18.41, "r²SCAN+rVV10": 18.19, "PBEsol": 17.42, "RPBE": 19.26}, {"member": "50 eV", "r²SCAN": 39.32, "r²SCAN+rVV10": 39.11, "PBEsol": 37.94, "RPBE": 40.14}], "agreement": {"margin": 0.2, "all methods": {"on_each_member's_sign": {"agree": 3, "disagree": 0}, "on_each_pair's_order": {"agree": 3, "disagree": 0}}, "r²SCAN+rVV10 against r²SCAN": {"on_each_member's_sign": {"agree": 3, "disagree": 0}, "on_each_pair's_order": {"agree": 3, "disagree": 0}, "mean_difference": -0.217, "mean_absolute_difference_as_percent_of_the_mean_size": 1.0, "mean_absolute_difference_in_changes_between_members_as_percent_of_their_mean_size": 0.0}, "PBEsol against r²SCAN": {"on_each_member's_sign": {"agree": 3, "disagree": 0}, "on_each_pair's_order": {"agree": 3, "disagree": 0}, "mean_difference": -1.04, "mean_absolute_difference_as_percent_of_the_mean_size": 4.6, "mean_absolute_difference_in_changes_between_members_as_percent_of_their_mean_size": 2.2}, "RPBE against r²SCAN": {"on_each_member's_sign": {"agree": 3, "disagree": 0}, "on_each_pair's_order": {"agree": 3, "disagree": 0}, "mean_difference": 0.85, "mean_absolute_difference_as_percent_of_the_mean_size": 3.7, "mean_absolute_difference_in_changes_between_members_as_percent_of_their_mean_size": 0.2}}}]}